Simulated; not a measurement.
{"series": "Core-level shifts of the host's atoms around a guest on a site of Ga next to Si on a site of Ga in wurtzite GaN", "what_changes": "the guest and the charge, and with them at times the shape or the kind of site", "about": "These values are gathered from the members' own records, and the series may have further members that aren't given here. A pair of members is compared in the methods that have both. The methods disagree on it if two put it in opposite orders, each by more than any stated margin, and it's otherwise too close to tell if one is within that margin. Signs are counted likewise. A percentage is null where the mean size is within the margin. Agreement between methods doesn't show that they're right.", "quantities": [{"quantity": "the N 1s shift of any N that is bonded to H, or else of the defect's own N, or else of the one whose bonds it changes most, or if our count of bonds finds none, of the one within 5.5 Å that has the largest initial-state shift, against its own site in the perfect crystal (or, if it's on none, the mean of the sites), in eV", "methods_and_checks": ["Each is a ΔSCF shift in VASP, with a whole core hole, on r²SCAN's structure in a cell of 156 sites, and is positive for a higher binding energy. A small v is a vacancy. This method missed its lab check: r²SCAN's shifts of hosts' atoms were a mean 56% off those measured for the same bonds at surfaces, at interfaces and in films, mostly too large at charged defects and too small at neutral ones, and its shifts of guests were 89% off. That of Si–H in silicon had the wrong sign, and no metal's line was checked."], "members": [{"member": "Al_Ga–Si_Ga(+1)", "note": "The N is on or near a site of its own, 1.8 Å from the nearest part of the defect, and has 1 Si at 1.79 Å, 1 Al at 1.95 Å and 2 Ga at 2.02 Å.", "r²SCAN": 0.85, "HSE06": 0.86, "PBEsol": 0.79}, {"member": "Be_Ga–Si_Ga(0)", "note": "The N is on or near a site of its own, 1.8 Å from the nearest part of the defect, and has 1 Si at 1.75 Å, 2 Ga at 1.98 Å and 1 Be at 2.02 Å.", "r²SCAN": 0.01, "HSE06": 0.0, "PBEsol": -0.01}, {"member": "Ca_Ga–Si_Ga(0)", "note": "The N is on or near a site of its own, 1.7 Å from the nearest part of the defect, and has 1 Si at 1.72 Å, 2 Ga at 1.95 to 1.96 Å and 1 Ca at 2.26 Å. Another N's initial-state shift in r²SCAN is the other way, +0.47 eV against this one's -0.60.", "r²SCAN": -0.31, "HSE06": -0.31, "PBEsol": -0.32}, {"member": "Cd_Ga–Si_Ga(0)", "note": "The N is on or near a site of its own, 1.7 Å from the nearest part of the defect, and has 1 Si at 1.73 Å, 2 Ga at 1.95 to 1.96 Å and 1 Cd at 2.23 Å. Another N's initial-state shift in r²SCAN is the other way, +0.46 eV against this one's -0.20.", "r²SCAN": -0.08, "HSE06": -0.07, "PBEsol": -0.08}, {"member": "In_Ga–Si_Ga(+1)", "note": "The N is on or near a site of its own, 1.8 Å from the nearest part of the defect, and has 1 Si at 1.76 Å, 2 Ga at 1.99 to 2.00 Å and 1 In at 2.15 Å.", "r²SCAN": 0.72, "HSE06": 0.74, "PBEsol": 0.68}, {"member": "Li_Ga–Si_Ga(-1)", "note": "The N is on or near a site of its own, 1.7 Å from the nearest part of the defect, and has 1 Si at 1.72 Å, 2 Ga at 1.93 Å and 1 Li at 2.13 Å.", "r²SCAN": -0.77, "HSE06": -0.81, "PBEsol": -0.78}, {"member": "Mg_Ga–Si_Ga(0)", "note": "The N is on or near a site of its own, 1.7 Å from the nearest part of the defect, and has 1 Si at 1.74 Å, 2 Ga at 1.97 to 1.98 Å and 1 Mg at 2.09 Å. Another N's initial-state shift in r²SCAN is the other way, +0.41 eV against this one's -0.30.", "r²SCAN": -0.02, "HSE06": -0.04, "PBEsol": -0.07}, {"member": "Sc_Ga–Si_Ga(+1)", "note": "The N is on or near a site of its own, 1.8 Å from the nearest part of the defect, and has 1 Si at 1.75 Å, 2 Ga at 1.99 to 2.00 Å and 1 Sc at 2.12 Å.", "r²SCAN": 0.49, "HSE06": 0.51, "PBEsol": 0.44}], "agreement": {"margin": 0.1, "all methods": {"on_each_member's_sign": {"agree": 5, "disagree": 0, "too_close_to_tell": 3}, "on_each_pair's_order": {"agree": 25, "disagree": 0, "too_close_to_tell": 3}}, "HSE06 against r²SCAN": {"on_each_member's_sign": {"agree": 5, "disagree": 0, "too_close_to_tell": 3}, "on_each_pair's_order": {"agree": 25, "disagree": 0, "too_close_to_tell": 3}, "mean_difference": -0.00125, "mean_absolute_difference_as_percent_of_the_mean_size": 4.0, "mean_absolute_difference_in_changes_between_members_as_percent_of_their_mean_size": 3.8}, "PBEsol against r²SCAN": {"on_each_member's_sign": {"agree": 5, "disagree": 0, "too_close_to_tell": 3}, "on_each_pair's_order": {"agree": 25, "disagree": 0, "too_close_to_tell": 3}, "mean_difference": -0.03, "mean_absolute_difference_as_percent_of_the_mean_size": 7.4, "mean_absolute_difference_in_changes_between_members_as_percent_of_their_mean_size": 4.2}}}]}